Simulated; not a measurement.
{"series": "Adsorption of ZrCp(NMe2)3 on β-Ga₂O₃(010)", "what_changes": "how the surface is ended", "about": "These values are gathered from the members' own records, and the series may have further members that aren't given here. A pair of members is compared in the methods that have both. The methods disagree on it if two put it in opposite orders, each by more than any stated margin, and it's otherwise too close to tell if one is within that margin. Signs are counted likewise. A percentage is null where the mean size is within the margin. Agreement between methods doesn't show that they're right.", "quantities": [{"quantity": "adsorption energy, in eV", "methods_and_checks": ["Plane-wave PAW DFT, with one adsorbate in a periodic slab's cell. A learned potential proposed the poses, r²SCAN+rVV10 relaxed the best, and the other functionals took its lowest structure, which they relaxed again on metals and left as it was elsewhere, so another form may be lower in them. Each value is for the lowest structure found in which the adsorbate stays whole, counted from the clean slab and the free adsorbate, and is negative for binding. A member that reacted in every start, or in effect in its lowest structure, is missing. Reactions weren't searched for and no barrier was calculated, so a member with no remark on a lower product may be only metastable too. Members can also differ in their cell, as each one's coverage shows, and unlike surfaces in their slab's thickness and in how fully they're ended."], "members": [{"member": "bare β-Ga₂O₃(010)", "note": "0.7 per nm²; Zr bonded to the surface's O at 2.18 Å, with 4 Ga–O bonds of the slab opened; counted from a metastable form of the clean slab; its class is unchecked against measurements", "r²SCAN+rVV10": -4.7, "rev-vdW-DF2": -4.09, "RPBE-D3": -3.96, "HSE06-D3": -4.82, "ωB97M-V": -5.01}, {"member": "fluorinated β-Ga₂O₃(010), with 2.9 terminal F and 8.7 bridging F per nm²", "note": "0.7 per nm²; Zr bonded to the surface's F at 2.17 Å, with 1 Ga–F bond of the slab opened; counted from a metastable form of the clean slab; its class is unchecked against measurements", "r²SCAN+rVV10": -3.48, "rev-vdW-DF2": -2.86, "RPBE-D3": -2.61, "HSE06-D3": -3.34, "ωB97M-V": -3.58}, {"member": "hydroxylated β-Ga₂O₃(010), with 5.8 terminal OH and 5.8 bridging OH per nm²", "note": "0.7 per nm²; hydrogen-bonded; counted from a metastable form of the clean slab; its class is unchecked against measurements", "r²SCAN+rVV10": -1.28, "rev-vdW-DF2": -1.09, "RPBE-D3": -1.14, "HSE06-D3": -1.28, "ωB97M-V": -1.27}], "agreement": {"margin": 0.05, "all methods": {"on_each_member's_sign": {"agree": 3, "disagree": 0}, "on_each_pair's_order": {"agree": 3, "disagree": 0}}, "rev-vdW-DF2 against r²SCAN+rVV10": {"on_each_member's_sign": {"agree": 3, "disagree": 0}, "on_each_pair's_order": {"agree": 3, "disagree": 0}, "mean_difference": 0.473, "mean_absolute_difference_as_percent_of_the_mean_size": 15.0, "mean_absolute_difference_in_changes_between_members_as_percent_of_their_mean_size": 12.6}, "RPBE-D3 against r²SCAN+rVV10": {"on_each_member's_sign": {"agree": 3, "disagree": 0}, "on_each_pair's_order": {"agree": 3, "disagree": 0}, "mean_difference": 0.583, "mean_absolute_difference_as_percent_of_the_mean_size": 18.5, "mean_absolute_difference_in_changes_between_members_as_percent_of_their_mean_size": 21.3}, "HSE06-D3 against r²SCAN+rVV10": {"on_each_member's_sign": {"agree": 3, "disagree": 0}, "on_each_pair's_order": {"agree": 3, "disagree": 0}, "mean_difference": 0.00667, "mean_absolute_difference_as_percent_of_the_mean_size": 2.7, "mean_absolute_difference_in_changes_between_members_as_percent_of_their_mean_size": 7.6}, "ωB97M-V against r²SCAN+rVV10": {"on_each_member's_sign": {"agree": 3, "disagree": 0}, "on_each_pair's_order": {"agree": 3, "disagree": 0}, "mean_difference": -0.133, "mean_absolute_difference_as_percent_of_the_mean_size": 4.4, "mean_absolute_difference_in_changes_between_members_as_percent_of_their_mean_size": 9.4}}}]}